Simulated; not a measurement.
{"property": "ideal shear strength", "host": "Ge", "host_structure": "hexagonal-diamond", "load": "shear on (0 0 0 1) along [1 -1 0 0]", "series": ["Ideal strengths of hexagonal-diamond Ge", "The ideal strength of hexagonal-diamond crystals in shear on (0 0 0 1) along [1 -1 0 0]"], "definition": "The crystal's (0 0 0 1) planes, whose normal is z, are sheared evenly towards [1 -1 0 0], which is x, with its atoms and the other five stresses relaxed. The ideal strength is the first peak of the true stress against the engineering strain, along a path that keeps the cell's periodicity and the symmetry that the load leaves. It is an upper bound for a crystal with no defects, and real ones usually fail far below it.", "method": "r²SCAN, PBEsol and RPBE each relaxed the crystal and followed its own path, in VASP 6.6.1 (a patched build), in a cell of 4 atoms with 1,152 k-points and Gaussian smearing of 0.1 eV. All values are from plane waves to 600 eV and the PAW dataset Ge_d_GW. Stresses were corrected for the basis's Pulay stress. An optimiser of ours relaxed whatever the load's symmetry leaves free, until what was left should change the stress by about 1% or 0.02 GPa, though a point, even the peak, can be some 6% high where the crystal is about to give way. The highest point was then nudged, within that symmetry, and relaxed again more tightly. A fall of under 2% or 0.03 GPa isn't counted as a peak. The peak is the highest calculated point, so its strain can be off by half a step, and its stress can be about 2% low. HSE06 is a single point at r²SCAN's peak, on 81 k-points. Its stress is the slope of its energy along that path, with r²SCAN's change to the finer mesh added, so it only estimates its own peak. The runs had no spin, and at the highest stress a start from parallel moments found no lower state. r²SCAN's path was tested near its highest stress, and further back if it was unstable there. The test took the phonons by finite displacements (Phonopy), at the 8 wavevectors of a supercell of 32 atoms with 30 k-points, and long waves in every direction from the elastic constants under that stress. It misses instabilities at other wavevectors, and any that has healed by that strain. Wavevectors are in the conventional cell's reciprocal vectors. Gaps are those on the k-mesh. There is no spin–orbit coupling, zero-point motion or temperature.", "known_errors": "On the cases calculated so far, the main method missed its check against published measurements, most of them taken from abstracts or at second hand: a crystal's lowest limit in shear differed from the stress at an indenter's first pop-in by 38% (1.9 GPa) at the median of 22 crystals, and was the higher in 12, and the order was right in 83% of the pairs whose measurements differ by over 30%. In a sample of cases, a finer k-mesh with less smearing moved most peaks by under 1%, but several metals' by up to 7%. Where a curve pauses, the mesh can also decide whether that pause counts as the first peak, and so change the value severalfold. Single points in a second code, our DFT code, on the same structures gave most peak stresses within 2%, and all over 1 GPa within 6%. Where PBEsol's peak was estimated in the same way as HSE06's, as a test, it missed that functional's own by 1% at the median, but by over 10% in a few cases.", "peak_stress_GPa": {"r2SCAN": 7.3, "PBEsol": 5.64, "RPBE": 5.58, "HSE06": 7.97}, "agreement": "The methods span 2.39 GPa, or 36% of their mean size.", "strain_at_the_peak_percent": {"r2SCAN": 26.3, "PBEsol": 23.1, "RPBE": 24.5}, "how_the_path_ends": {"r2SCAN, PBEsol and RPBE": "The stress passes through a smooth peak."}, "earlier_instability": "In r²SCAN no tested phonon or long wave is clearly unstable at a strain of 21.0%, where the stress is 96% of its highest.", "peak_stress_over_modulus_under_this_load_r2SCAN": 0.164, "unstrained_crystal": {"space_group": "P6_3/mmc (194)", "conventional_cell_to_which_the_indices_refer": {"r2SCAN": {"a_ang": 4.0, "c_ang": 6.609, "gamma": 120.0}, "PBEsol": {"a_ang": 3.997, "c_ang": 6.593, "gamma": 120.0}, "RPBE": {"a_ang": 4.098, "c_ang": 6.754, "gamma": 120.0}}, "modulus_under_this_load_from_the_elastic_constants_r2SCAN_GPa": 44, "the_same_from_a_parabola_through_the_path's_first_three_points_r2SCAN_GPa": 45, "structure_r2SCAN": {"cell_ang": [[3.464, 2.0, 0.0], [-3.464, 2.0, 0.0], [0.0, 0.0, 6.609]], "atoms_ang": ["Ge -1.155 2.000 0.010", "Ge 1.155 2.000 3.314", "Ge -1.155 2.000 2.482", "Ge 1.155 2.000 5.787"]}}, "path_r2SCAN": {"columns": ["strain_percent", "stress_GPa", "energy_meV_per_atom", "volume_change_percent", "strain_along_z_percent", "the_Ge–Ge_bond_that_stretches_most_ang", "gap_eV"], "rows": ["0.0 | 0.0 | 0.0 | 0.0 | 0.0 | 2.455 | 0.08", "1.4 | 0.62 | 0.6 | 0.0 | 0.0 | 2.46 | 0.07", "3.5 | 1.55 | 3.9 | 0.0 | 0.0 | 2.468 | 0.0", "7.0 | 3.04 | 15.4 | 0.0 | 0.0 | 2.481 | 0.0", "10.5 | 4.39 | 34.2 | 0.0 | 0.1 | 2.495 | 0.0", "14.0 | 5.55 | 59.4 | -0.1 | 0.2 | 2.509 | 0.0", "17.5 | 6.46 | 90.0 | -0.2 | 0.3 | 2.524 | 0.0", "21.0 | 7.02 | 124.5 | -0.4 | 0.2 | 2.536 | 0.0", "24.5 | 7.21 | 161.0 | -0.7 | 0.1 | 2.545 | 0.0", "26.3 | 7.3 | 180.5 | -0.8 | 0.1 | 2.553 | 0.0", "28.0 | 7.23 | 198.2 | -1.1 | -0.1 | 2.557 | 0.0", "29.8 | 6.97 | 216.3 | -1.2 | -0.3 | 2.562 | 0.0", "31.5 | 6.66 | 233.3 | -1.5 | -0.6 | 2.564 | 0.0"]}, "tests_of_stability_r2SCAN": {"columns": ["strain_percent", "lowest_phonon", "stiffness_of_the_softest_long_wave_GPa"], "rows": ["21.0 | 1.17 THz at q = (0, 0, 0.5) | 9.3"]}, "path_PBEsol_strain_percent_and_stress_GPa": "0.0 0.0; 1.4 0.55; 3.5 1.36; 7.0 2.64; 10.5 3.79; 14.0 4.69; 17.5 5.3; 21.0 5.58; 23.1 5.64; 24.5 5.63; 26.2 5.47; 28.0 5.08", "path_RPBE_strain_percent_and_stress_GPa": "0.0 0.0; 1.4 0.5; 3.5 1.25; 7.0 2.47; 10.5 3.56; 14.0 4.46; 17.5 5.1; 21.0 5.48; 24.5 5.58; 26.2 5.53; 28.0 5.28", "at_the_highest_stress_r2SCAN": {"space_group": "C2/m (12)", "stresses_xx_yy_zz_yz_xz_xy_GPa_tension_positive": [0.01, 0.02, 0.03, 0.0, 7.3, 0.0], "bonds_in_the_cell_with_their_lengths_unstrained_and_here_ang": ["1 Ge–Ge: 2.45 to 2.55", "2 Ge–Ge: 2.47 to 2.54", "2 Ge–Ge: 2.45 to 2.49", "2 Ge–Ge: 2.45 to 2.43", "1 Ge–Ge: 2.45 to 2.42"], "structure": {"cell_ang": [[3.382, 2.03, 0.0], [-3.382, 2.03, 0.0], [1.741, 0.0, 6.613]], "atoms_ang": ["Ge -1.229 2.030 0.040", "Ge 1.959 2.030 3.347", "Ge -0.432 2.030 2.453", "Ge 2.756 2.030 5.760"]}}, "gaps_there_on_HSE06's_mesh_eV": {"HSE06": 0.0, "r2SCAN": 0.0}, "run_times": ["r²SCAN relaxation of the crystal, in VASP (4 atoms): 521 s on 16 vCPUs (Intel Xeon).", "r²SCAN relaxations along the path, in VASP, 4 runs (4 atoms): 993 to 1,339 s each on 16 vCPUs (AMD EPYC, Intel Xeon).", "r²SCAN single point at the peak, and a trial of moments, in VASP (4 atoms): 618 s on 16 vCPUs (AMD EPYC).", "HSE06 single point at the peak, in VASP (4 atoms): 658 s on 32 vCPUs (Intel Xeon).", "r²SCAN single point at the peak, in VASP (4 atoms): 79 s on 16 vCPUs (AMD EPYC).", "r²SCAN phonons and stiffness of the unstrained crystal, in VASP (32 atoms): 9,203 s on 32 vCPUs (Intel Xeon).", "r²SCAN phonons and stiffness of the strained crystal, in VASP (32 atoms): 6,956 s on 32 vCPUs (Intel Xeon).", "PBEsol relaxation of the crystal, in VASP (4 atoms): 192 s on 16 vCPUs (AMD EPYC).", "PBEsol relaxations along the path, in VASP, 2 runs (4 atoms): 847 to 1,466 s each on 16 vCPUs (AMD EPYC).", "RPBE relaxation of the crystal, in VASP (4 atoms): 97 s on 16 vCPUs (AMD EPYC).", "RPBE relaxations along the path, in VASP, 2 runs (4 atoms): 1,206 to 1,220 s each on 16 vCPUs (AMD EPYC)."]}